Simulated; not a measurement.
{"formula": "Ba2AsAt", "space_group": "R-3m", "property": "band gap", "method": {"name": "HSE06, without phonons or spin–orbit coupling, but for the values that name the coupling", "program": "dft", "known_error": "In our tests on 150 semiconductors to which it gave 1 to 4 eV, HSE06 missed the measured gap by 0.3 eV on average, and was up to about 1 eV too narrow in ionic ones."}, "notes": ["The change that spin–orbit coupling makes to the gap is from HSE06 made self-consistent with it.", "In our tests on 16 gaps under 4 eV, HSE06 with the coupling was 0.2 eV narrower than measured on average, and it can be 1 eV narrower in an ionic crystal.", "Coordinates of k are in the reciprocal axes of the conventional cell.", "The remaining notes are on the crystal's structure and ground state.", "Nearly all the compounds of At from which the hull is built are copies of like elements' compounds, so a missing competing phase is likelier than usual.", "Spin–orbit coupling, left out unless a result names it, is strong in At. In our r²SCAN tests it raised four astatides' formation energies by 0.2 eV per At atom, lowered KAtF₄'s by as much, and narrowed the astatides' gaps by up to 0.9 eV."], "structure": {"cell": {"a": 4.831, "c": 25.221}, "sites": [["Ba", "6c", 0, 0, 0.2666], ["As", "3a", 0, 0, 0], ["At", "3b", 0, 0, 0.5]], "relaxed_in": "r²SCAN+rVV10", "starting_structure": "a guess, made by putting other elements into another crystal's structure, with its cell estimated from like compounds, by learned potentials and a fit to DFT's volumes"}, "values": {"band_gap_eV": 1.87, "gap_type": "direct", "valence_top_at": "zone-boundary point k = (0, 0.5, 1)", "conduction_bottom_at": "zone-boundary point k = (0, 0.5, 1)", "least_direct_gap_eV": 1.87, "band_gap_with_spin_orbit_eV": 1.78, "gap_type_with_spin_orbit": "indirect, but nearly direct", "least_direct_gap_with_spin_orbit_eV": 1.79}, "ground_state": {"method": "r²SCAN+rVV10", "program": "dft", "energy_above_hull_meV_per_atom": 0, "band_gap_eV": 1.47, "band_gap_with_spin_orbit_eV": 1.41, "magnetic_order": "none"}, "run_times": {"this_property": ["HSE06 single point with band energies, 2 runs (4 atoms): 6 s (25 k-points, bands at 1 k-point) and 23 s (108 k-points, bands at 2 k-points) on 16 vCPUs (Intel Xeon).", "HSE06+SOC single point with band energies (4 atoms, 25 k-points, bands at 1 k-point): 54 s on 16 vCPUs (Intel Xeon).", "Together these used 22 vCPU-minutes."]}}